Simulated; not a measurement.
{"property": "energy of slip along a plane", "host": "CoSi2", "host_structure": "fluorite-type", "slip": "slip by 1/2[1 -1 0] on (1 1 1)", "condition": "−3% of normal strain", "series": ["The slip by 1/2[1 -1 0] on (1 1 1) in fluorite-type CoSi2, by normal strain"], "definition": "It's the generalised stacking-fault energy: the excess over the perfect crystal, for each unit of area, as the crystal above a plane slips on that below. Its highest value is the unstable fault energy, and isn't a dislocation's Peierls barrier. On the straight path the atoms and the cell relax only along the normal. Its second half mirrors its first. On the free path they also relax sideways, at right angles to the vector. No atom relaxes along the vector, and the plane keeps its smallest cell, so a lower route may exist. Where the plane has unlike gaps between its layers of atoms, the curve is for one of them, which the structure shows. The strain lies along the normal, with the plane's lattice held. Every functional's energy is at r²SCAN's constant normal stress, and counts the work done against that, which is most of the strain's effect, so their agreement on it says little.", "method": "r²SCAN, with plane waves and PAW, in a leaning periodic cell of 21 atoms with no vacuum, and one slip plane in its 21 Å. The learned potential PET-MAD mapped 143 shifts, up to 1.3 Å to either side of the straight path, in the unstrained neutral crystal. Its lowest route gave the free path's starts. The plane waves faded out smoothly about a cutoff of 510 eV, with Gaussian smearing of 0.2 eV, and energies are taken to zero width. It was relaxed on 15×15×3 k-points, and its energy is on 22×22×4. The DFT code's search for lower electronic states ran on each final structure, and included magnetic ones. PBEsol, RPBE and LDA repeated the highest points as single points on r²SCAN's structures, at 390, 390 and 390 eV. The structures were scaled by 0.999 for PBEsol, 1.014 for RPBE and 0.992 for LDA, which brings the pure host to that functional's own volume. There is no spin–orbit coupling, and no vibration or temperature. Neighbours are listed out to 2.81 Å, or to 1.22 times the nearest one's distance if that is more.", "known_errors": "The energy of slip hasn't been checked against measurements. Cells half as long again moved six curves' tops by 0.3% on average. A search on a wider grid, with about four times the points, found no lower unbroken path for any of 20 curves drawn at random. The effect of strain or of carriers hasn't been checked against measurements.", "geometry_r2SCAN": {"vector_in_the_printed_cells_ang": [1.879, -3.255, 0.0], "its_length_ang": 3.759, "gap_between_the_atomic_planes_ang": 1.544}, "straight_path": {"highest_energy_mJ_per_m2": {"r2SCAN": 1865, "PBEsol": 1777, "RPBE": 1558, "LDA": 1905}, "agreement": "The methods agree on the sign. They span 347, or 20% of their mean size.", "its_share_of_the_vector": 0.5, "steepest_slope_r2SCAN_GPa": 19.71, "curve_r2SCAN": {"share_of_the_vector": [0.071, 0.143, 0.214, 0.286, 0.357, 0.429, 0.5], "energy_mJ_per_m2": [66.7, 197, 385, 758, 1273, 1705, 1865], "restoring_stress_GPa": [4.56, 5.25, 10.18, 17.67, 19.23, 11.68, 0.0], "expansion_along_the_normal_ang": [-0.02, -0.1, -0.17, -0.2, -0.18, -0.11, -0.08], "shortest_distance_across_the_plane_ang": ["Co–Si 2.27", "Si–Co 2.30", "Si–Si 2.31", "Si–Si 2.26", "Si–Si 2.24", "Si–Si 2.25", "Si–Si 2.26"]}, "at_the_highest_point_r2SCAN": {"on_the_coarser_mesh_mJ_per_m2": 1874, "nearest_inequivalent_atoms": [{"element": "Si", "height_ang": -5.15, "neighbours_ang": "1 Co at 2.254, 3 Co at 2.295, 3 Si at 2.614, 3 Si at 2.651", "bader_charge_e": 0.65}, {"element": "Co", "height_ang": -4.41, "neighbours_ang": "1 Si at 2.202, 1 Si at 2.270, 3 Si at 2.283, 3 Si at 2.295", "bader_charge_e": -1.34}, {"element": "Si", "height_ang": -3.7, "neighbours_ang": "3 Co at 2.283, 1 Co at 2.330, 3 Si at 2.614, 3 Si at 2.634", "bader_charge_e": 0.69}, {"element": "Si", "height_ang": -2.2, "neighbours_ang": "1 Co at 2.202, 3 Co at 2.326, 3 Si at 2.486, 3 Si at 2.634", "bader_charge_e": 0.67}, {"element": "Co", "height_ang": -1.37, "neighbours_ang": "3 Si at 2.202, 4 Si at 2.327", "bader_charge_e": -1.08}, {"element": "Si", "height_ang": -0.99, "neighbours_ang": "3 Co at 2.202, 1 Si at 2.261, 3 Si at 2.486", "bader_charge_e": 0.43}], "cell_ang": [[3.759, 0.0, 0.0], [1.879, 3.255, 0.0], [-0.94, -0.543, 20.758]], "atoms_ang": ["Si 0.000 0.000 0.864", "Co 1.879 1.085 1.572", "Si 3.759 2.170 2.303", "Si 1.879 1.085 3.826", "Co 3.759 2.170 4.573", "Si 0.000 0.000 5.283", "Si 3.759 2.170 6.776", "Co 0.000 0.000 7.614", "Si 1.879 1.085 7.987", "Si 2.819 1.628 9.970", "Co 4.698 2.713 10.344", "Si 0.940 0.543 11.182", "Si 4.698 2.713 12.674", "Co 0.940 0.543 13.384", "Si 2.819 1.628 14.132", "Si 0.940 0.543 15.655", "Co 2.819 1.628 16.386", "Si 4.698 2.713 17.094", "Si 2.819 1.628 18.643", "Co 4.698 2.713 19.358", "Si 0.940 0.543 20.072"]}}, "free_path": {"highest_energy_mJ_per_m2": {"r2SCAN": 1412, "PBEsol": 1184, "RPBE": 1117, "LDA": 1312}, "agreement": "The methods agree on the sign. They span 295, or 23% of their mean size.", "its_share_of_the_vector": 0.5, "curve_r2SCAN": {"share_of_the_vector": [0.071, 0.143, 0.214, 0.286, 0.357, 0.429, 0.5, 0.571, 0.643, 0.714, 0.786, 0.857, 0.929], "energy_mJ_per_m2": [56.2, 23.2, -34.1, 159, 658, 1189, 1412, 1189, 658, 159, -34.1, 23.2, 56.2], "restoring_stress_GPa": [2.84, -3.27, 1.27, 13.87, 21.48, 15.72, 0.0, -15.72, -21.48, -13.87, -1.27, 3.27, -2.84], "expansion_along_the_normal_ang": [-0.02, -0.15, -0.24, -0.28, -0.28, -0.24, -0.21, -0.24, -0.28, -0.28, -0.24, -0.15, -0.02], "move_to_the_side_ang": [0.1, 0.32, 0.43, 0.47, 0.47, 0.45, 0.43, 0.45, 0.47, 0.47, 0.43, 0.32, 0.1], "shortest_distance_across_the_plane_ang": ["Co–Si 2.27", "Co–Si 2.27", "Co–Si 2.28", "Co–Si 2.35", "Si–Si 2.34", "Si–Si 2.33", "Si–Si 2.33", "Si–Si 2.33", "Si–Si 2.34", "Co–Si 2.35", "Co–Si 2.28", "Co–Si 2.27", "Co–Si 2.27"]}, "at_the_highest_point_r2SCAN": {"on_the_coarser_mesh_mJ_per_m2": 1421, "nearest_inequivalent_atoms": [{"element": "Si", "height_ang": -5.09, "neighbours_ang": "1 Co at 2.254, 3 Co at 2.294, 3 Si at 2.619, 3 Si at 2.653", "bader_charge_e": 0.66}, {"element": "Co", "height_ang": -4.34, "neighbours_ang": "1 Si at 2.191, 1 Si at 2.270, 3 Si at 2.287, 3 Si at 2.294", "bader_charge_e": -1.34}, {"element": "Si", "height_ang": -3.62, "neighbours_ang": "3 Co at 2.287, 1 Co at 2.347, 5 Si at 2.619, 1 Si at 2.624", "bader_charge_e": 0.66}, {"element": "Si", "height_ang": -2.15, "neighbours_ang": "1 Co at 2.191, 2 Co at 2.334, 1 Co at 2.356, 2 Si at 2.517, 1 Si at 2.562, 2 Si at 2.619, 1 Si at 2.624", "bader_charge_e": 0.65}, {"element": "Co", "height_ang": -1.27, "neighbours_ang": "1 Si at 2.162, 2 Si at 2.237, 2 Si at 2.334, 1 Si at 2.347, 1 Si at 2.356, 1 Co at 2.637", "bader_charge_e": -1.08}, {"element": "Si", "height_ang": -0.85, "neighbours_ang": "1 Co at 2.162, 2 Co at 2.237, 1 Si at 2.333, 2 Si at 2.517, 1 Si at 2.562", "bader_charge_e": 0.48}], "cell_ang": [[3.759, 0.0, 0.0], [1.879, 3.255, 0.0], [-0.569, -0.328, 20.628]], "atoms_ang": ["Si 0.047 0.027 0.896", "Co 1.927 1.112 1.604", "Si 3.807 2.198 2.332", "Si 1.927 1.112 3.858", "Co 3.806 2.197 4.602", "Si 0.046 0.026 5.324", "Si 3.801 2.195 6.793", "Co 0.056 0.032 7.671", "Si 1.891 1.092 8.096", "Si 3.275 1.891 9.795", "Co 5.111 2.951 10.221", "Si 1.365 0.788 11.099", "Si 5.121 2.956 12.567", "Co 1.361 0.786 13.290", "Si 3.240 1.870 14.034", "Si 1.360 0.785 15.560", "Co 3.240 1.870 16.287", "Si 5.119 2.956 16.996", "Si 3.238 1.870 18.545", "Co 5.118 2.955 19.260", "Si 1.359 0.785 19.974"]}}, "perfect_crystal_r2SCAN": {"space_group": "Fm-3m (225)", "unstrained_cell_to_which_the_indices_refer": {"a_ang": 5.316, "b_ang": 5.316, "c_ang": 5.316, "alpha": 90.0, "beta": 90.0, "gamma": 90.0}, "bulk_modulus_at_fixed_shape_and_sites_GPa": 197, "stress_xx_yy_zz_GPa_tension_positive": [-4.2, -4.2, -11.1], "atoms": [{"element": "Si", "neighbours_ang": "1 Co at 2.260, 3 Co at 2.285, 3 Si at 2.601, 3 Si at 2.663", "bader_charge_e": 0.65}, {"element": "Co", "neighbours_ang": "2 Si at 2.260, 6 Si at 2.285", "bader_charge_e": -1.3}]}, "run_times": ["r²SCAN relaxation of the perfect crystal, in the DFT code (3 atoms): 17 s on 8 vCPUs (AMD EPYC).", "a search of paths of slip on the learned potential PET-MAD (12 atoms): 32 s on 16 vCPUs (AMD EPYC).", "r²SCAN single points of the perfect crystal, in the DFT code (21 atoms): 441 s on 8 vCPUs (AMD EPYC 9755).", "r²SCAN relaxations and single points along a slip, in the DFT code, 11 runs (21 atoms): 509 to 1,016 s each on 16 vCPUs (AMD EPYC 9755, Intel Xeon 6975P-C).", "r²SCAN relaxations and single points along a slip, in the DFT code, in which at least one calculation stopped for want of memory, 10 runs (21 atoms): 1,053 to 1,884 s each on 16 vCPUs (AMD EPYC 9755, Intel Xeon 6975P-C).", "PBEsol search for the perfect crystal's volume, in the DFT code (3 atoms): 5 s on 8 vCPUs (AMD EPYC).", "PBEsol single points on r²SCAN's structures, in the DFT code (21 atoms): 432 s on 16 vCPUs (AMD EPYC 9755).", "RPBE search for the perfect crystal's volume, in the DFT code (3 atoms): 7 s on 8 vCPUs (AMD EPYC).", "RPBE single points on r²SCAN's structures, in the DFT code (21 atoms): 328 s on 16 vCPUs (AMD EPYC 9755).", "LDA search for the perfect crystal's volume, in the DFT code (3 atoms): 8 s on 8 vCPUs (AMD EPYC).", "LDA single points on r²SCAN's structures, in the DFT code (21 atoms): 285 s on 16 vCPUs (AMD EPYC 9755)."]}